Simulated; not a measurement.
{"series": "Competing phases: perovskite ATiO₃ with 2 Ca for A and 2 Hf for Ti in 8 formula units, with its cations in a quasi-random order, stress-free", "what_changes": "A", "about": "These values are gathered from the members' own records, and the series may have further members that aren't given here. A pair of members is compared in the methods that have both. The methods disagree on it if two put it in opposite orders, each by more than any stated margin, and it's otherwise too close to tell if one is within that margin. Signs are counted likewise. A percentage is null where the mean size is within the margin. Agreement between methods doesn't show that they're right.", "quantities": [{"quantity": "its energy over the compounds into which it could split, in meV per formula unit", "methods_and_checks": ["DFT in VASP at 0 K, in small ordered cells, from structures that the learned potential PET-MAD proposed. Each functional has its own relaxations, but for HSE06, which is on the r²SCAN+rVV10 structures. For such cells it has no check against measurements. A doped cell is one arrangement in one shape of cell, either of which can decide the sign of a change."], "members": [{"member": "Ba", "note": "As the cell repeats, its added Ca and Hf atoms form endless rows of sites under 4 Å apart.", "r²SCAN+rVV10": 114.9, "PBEsol": 115.0, "LDA": 143.4, "HSE06": 85.3}, {"member": "Sr", "note": "As the cell repeats, its added Ca and Hf atoms form endless rows of sites under 4 Å apart. ", "r²SCAN+rVV10": 106.4, "PBEsol": 96.3, "LDA": 111.2, "HSE06": 98.5}], "agreement": {"margin": 1.5, "all methods": {"on_each_member's_sign": {"agree": 2, "disagree": 0}, "on_each_pair's_order": {"agree": 0, "disagree": 1}}, "PBEsol against r²SCAN+rVV10": {"on_each_member's_sign": {"agree": 2, "disagree": 0}, "on_each_pair's_order": {"agree": 1, "disagree": 0}, "mean_difference": -5.0, "mean_absolute_difference_as_percent_of_the_mean_size": 4.6, "mean_absolute_difference_in_changes_between_members_as_percent_of_their_mean_size": 120.0}, "LDA against r²SCAN+rVV10": {"on_each_member's_sign": {"agree": 2, "disagree": 0}, "on_each_pair's_order": {"agree": 1, "disagree": 0}, "mean_difference": 16.6, "mean_absolute_difference_as_percent_of_the_mean_size": 15.0, "mean_absolute_difference_in_changes_between_members_as_percent_of_their_mean_size": 278.8}, "HSE06 against r²SCAN+rVV10": {"on_each_member's_sign": {"agree": 2, "disagree": 0}, "on_each_pair's_order": {"agree": 0, "disagree": 1}, "mean_difference": -18.8, "mean_absolute_difference_as_percent_of_the_mean_size": 16.9, "mean_absolute_difference_in_changes_between_members_as_percent_of_their_mean_size": 255.3}}}]}